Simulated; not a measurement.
{"series": "Vacancies, alone or with a guest, diffusing along the Σ17 (410)[001] symmetric tilt boundary of TiN (rock salt)", "what_changes": "the moving element", "about": "These values are gathered from the members' own records, and the series may have further members that aren't given here. A pair of members is compared in the methods that have both. The methods disagree on it if two put it in opposite orders, each by more than any stated margin, and it's otherwise too close to tell if one is within that margin. Signs are counted likewise. A percentage is null where the mean size is within the margin. Agreement between methods doesn't show that they're right.", "quantities": [{"quantity": "migration barrier in the easiest direction, in eV", "methods_and_checks": ["r²SCAN forms and saddles in the DFT code, from a learned potential's search, with the other methods as single points on those structures, scaled to their own lattices. They're at 0 K, with one defect in a small periodic cell. Each migration barrier counts from the lowest state in its own cell, so a boundary that binds the mover can have a higher one than the crystal and still carry more. A migration barrier leaves out the cost of forming the defect. No antisites were sought. Too few measurements could be compared to pass or fail our migration barriers in conducting compounds. The mean error of r²SCAN was 1.56 eV for 3 loosely measured activation energies of guests in films of TiN (205% of their size, with all of ours too high). Such measurements disagree widely, and a film may have open gaps between its grains."], "members": [{"member": "the N vacancy", "r²SCAN": 1.9, "PBEsol": 1.83, "RPBE": 1.76}, {"member": "O in place of N, with one N vacancy", "r²SCAN": 2.46, "PBEsol": 2.66, "RPBE": 2.44}, {"member": "Al in place of Ti, with one Ti vacancy", "r²SCAN": 3.25, "PBEsol": 3.32, "RPBE": 2.91}, {"member": "Si in place of Ti, with one Ti vacancy", "r²SCAN": 2.56, "PBEsol": 2.98, "RPBE": 2.48}, {"member": "the Ti vacancy", "r²SCAN": 2.99, "PBEsol": 3.07, "RPBE": 2.84}, {"member": "Cu in place of Ti, with one Ti vacancy", "r²SCAN": 2.84, "PBEsol": 3.06, "RPBE": 2.83}], "agreement": {"margin": 0.05, "all methods": {"on_each_member's_sign": {"agree": 6, "disagree": 0}, "on_each_pair's_order": {"agree": 13, "disagree": 0, "too_close_to_tell": 2}}, "PBEsol against r²SCAN": {"on_each_member's_sign": {"agree": 6, "disagree": 0}, "on_each_pair's_order": {"agree": 14, "disagree": 0, "too_close_to_tell": 1}, "mean_difference": 0.153, "mean_absolute_difference_as_percent_of_the_mean_size": 6.6, "mean_absolute_difference_in_changes_between_members_as_percent_of_their_mean_size": 35.0}, "RPBE against r²SCAN": {"on_each_member's_sign": {"agree": 6, "disagree": 0}, "on_each_pair's_order": {"agree": 13, "disagree": 0, "too_close_to_tell": 2}, "mean_difference": -0.123, "mean_absolute_difference_as_percent_of_the_mean_size": 4.6, "mean_absolute_difference_in_changes_between_members_as_percent_of_their_mean_size": 24.4}}}, {"quantity": "segregation energy of the lowest state, in eV (negative where it's bound)", "methods_and_checks": [{"for": ["the N vacancy", "O in place of N, with one N vacancy", "Al in place of Ti, with one Ti vacancy", "Si in place of Ti, with one Ti vacancy", "the Ti vacancy"], "about": "r²SCAN forms and saddles in the DFT code, from a learned potential's search, with the other methods as single points on those structures, scaled to their own lattices. They're at 0 K, with one defect in a small periodic cell. Each migration barrier counts from the lowest state in its own cell, so a boundary that binds the mover can have a higher one than the crystal and still carry more. A migration barrier leaves out the cost of forming the defect. No antisites were sought. Too few measurements could be compared to pass or fail our migration barriers in conducting compounds. The mean error of r²SCAN was 1.56 eV for 3 loosely measured activation energies of guests in films of TiN (205% of their size, with all of ours too high). Such measurements disagree widely, and a film may have open gaps between its grains."}, {"for": ["Cu in place of Ti, with one Ti vacancy"], "about": "r²SCAN forms and saddles in the DFT code, from a learned potential's search, with the other methods as single points on those structures, scaled to their own lattices. They're at 0 K, with one defect in a small periodic cell. Each migration barrier counts from the lowest state in its own cell, so a boundary that binds the mover can have a higher one than the crystal and still carry more. A migration barrier leaves out the cost of forming the defect. No antisites were sought. Too few measurements could be compared to pass or fail our migration barriers in conducting compounds. The mean error of r²SCAN was 1.56 eV for 3 loosely measured activation energies of guests in films of TiN (205% of their size, with all of ours too high). Such measurements disagree widely, and a film may have open gaps between its grains. The perfect crystal's energy, from which a segregation energy counts, is corrected to a cell of 432 sites, by r²SCAN's change there, in every method. "}], "members": [{"member": "the N vacancy", "r²SCAN": 0.09, "PBEsol": 0.13, "RPBE": 0.26}, {"member": "O in place of N, with one N vacancy", "r²SCAN": -0.28, "PBEsol": -0.33, "RPBE": -0.08}, {"member": "Al in place of Ti, with one Ti vacancy", "r²SCAN": -0.61, "PBEsol": -0.56, "RPBE": -0.53}, {"member": "Si in place of Ti, with one Ti vacancy", "r²SCAN": -1.1, "PBEsol": -0.9, "RPBE": -0.95}, {"member": "the Ti vacancy", "r²SCAN": -0.6, "PBEsol": -0.56, "RPBE": -0.54}, {"member": "Cu in place of Ti, with one Ti vacancy", "r²SCAN": -1.52, "PBEsol": -1.42, "RPBE": -1.53}], "agreement": {"margin": 0.05, "all methods": {"on_each_member's_sign": {"agree": 6, "disagree": 0}, "on_each_pair's_order": {"agree": 14, "disagree": 0, "too_close_to_tell": 1}}, "PBEsol against r²SCAN": {"on_each_member's_sign": {"agree": 6, "disagree": 0}, "on_each_pair's_order": {"agree": 14, "disagree": 0, "too_close_to_tell": 1}, "mean_difference": 0.0633, "mean_absolute_difference_as_percent_of_the_mean_size": 11.4, "mean_absolute_difference_in_changes_between_members_as_percent_of_their_mean_size": 13.7}, "RPBE against r²SCAN": {"on_each_member's_sign": {"agree": 6, "disagree": 0}, "on_each_pair's_order": {"agree": 14, "disagree": 0, "too_close_to_tell": 1}, "mean_difference": 0.108, "mean_absolute_difference_as_percent_of_the_mean_size": 16.0, "mean_absolute_difference_in_changes_between_members_as_percent_of_their_mean_size": 13.8}}}, {"quantity": "migration barrier in the easiest direction less the perfect crystal's, in eV", "methods_and_checks": ["r²SCAN forms and saddles in the DFT code, from a learned potential's search, with the other methods as single points on those structures, scaled to their own lattices. They're at 0 K, with one defect in a small periodic cell. Each migration barrier counts from the lowest state in its own cell, so a boundary that binds the mover can have a higher one than the crystal and still carry more. A migration barrier leaves out the cost of forming the defect. No antisites were sought. Too few measurements could be compared to pass or fail our migration barriers in conducting compounds. The mean error of r²SCAN was 1.56 eV for 3 loosely measured activation energies of guests in films of TiN (205% of their size, with all of ours too high). Such measurements disagree widely, and a film may have open gaps between its grains."], "members": [{"member": "the N vacancy", "r²SCAN": -1.88, "PBEsol": -1.88, "RPBE": -1.57}, {"member": "O in place of N, with one N vacancy", "r²SCAN": -0.95, "PBEsol": -0.7, "RPBE": -0.57}, {"member": "Al in place of Ti, with one Ti vacancy", "r²SCAN": -0.57, "PBEsol": -0.62, "RPBE": -0.57}, {"member": "Si in place of Ti, with one Ti vacancy", "r²SCAN": -1.14, "PBEsol": -0.98, "RPBE": -0.84}, {"member": "the Ti vacancy", "r²SCAN": -0.88, "PBEsol": -0.95, "RPBE": -0.69}, {"member": "Cu in place of Ti, with one Ti vacancy", "r²SCAN": -0.06, "PBEsol": 0.07, "RPBE": 0.21}], "agreement": {"margin": 0.05, "all methods": {"on_each_member's_sign": {"agree": 5, "disagree": 1}, "on_each_pair's_order": {"agree": 12, "disagree": 1, "too_close_to_tell": 2}}, "PBEsol against r²SCAN": {"on_each_member's_sign": {"agree": 5, "disagree": 1}, "on_each_pair's_order": {"agree": 13, "disagree": 1, "too_close_to_tell": 1}, "mean_difference": 0.07, "mean_absolute_difference_as_percent_of_the_mean_size": 12.0, "mean_absolute_difference_in_changes_between_members_as_percent_of_their_mean_size": 21.7}, "RPBE against r²SCAN": {"on_each_member's_sign": {"agree": 5, "disagree": 1}, "on_each_pair's_order": {"agree": 13, "disagree": 1, "too_close_to_tell": 1}, "mean_difference": 0.242, "mean_absolute_difference_as_percent_of_the_mean_size": 26.5, "mean_absolute_difference_in_changes_between_members_as_percent_of_their_mean_size": 21.0}}}, {"quantity": "activation energy of that mover's dilute flux in the easiest direction less the perfect crystal's, in eV (with the segregation energy counted)", "methods_and_checks": [{"for": ["the N vacancy", "O in place of N, with one N vacancy", "Al in place of Ti, with one Ti vacancy", "Si in place of Ti, with one Ti vacancy", "the Ti vacancy"], "about": "r²SCAN forms and saddles in the DFT code, from a learned potential's search, with the other methods as single points on those structures, scaled to their own lattices. They're at 0 K, with one defect in a small periodic cell. Each migration barrier counts from the lowest state in its own cell, so a boundary that binds the mover can have a higher one than the crystal and still carry more. A migration barrier leaves out the cost of forming the defect. No antisites were sought. Too few measurements could be compared to pass or fail our migration barriers in conducting compounds. The mean error of r²SCAN was 1.56 eV for 3 loosely measured activation energies of guests in films of TiN (205% of their size, with all of ours too high). Such measurements disagree widely, and a film may have open gaps between its grains."}, {"for": ["Cu in place of Ti, with one Ti vacancy"], "about": "r²SCAN forms and saddles in the DFT code, from a learned potential's search, with the other methods as single points on those structures, scaled to their own lattices. They're at 0 K, with one defect in a small periodic cell. Each migration barrier counts from the lowest state in its own cell, so a boundary that binds the mover can have a higher one than the crystal and still carry more. A migration barrier leaves out the cost of forming the defect. No antisites were sought. Too few measurements could be compared to pass or fail our migration barriers in conducting compounds. The mean error of r²SCAN was 1.56 eV for 3 loosely measured activation energies of guests in films of TiN (205% of their size, with all of ours too high). Such measurements disagree widely, and a film may have open gaps between its grains. The perfect crystal's energy, from which a segregation energy counts, is corrected to a cell of 432 sites, by r²SCAN's change there, in every method. "}], "members": [{"member": "the N vacancy", "r²SCAN": -1.79, "PBEsol": -1.75, "RPBE": -1.31}, {"member": "O in place of N, with one N vacancy", "r²SCAN": -1.23, "PBEsol": -1.03, "RPBE": -0.65}, {"member": "Al in place of Ti, with one Ti vacancy", "r²SCAN": -1.18, "PBEsol": -1.17, "RPBE": -1.1}, {"member": "Si in place of Ti, with one Ti vacancy", "r²SCAN": -2.24, "PBEsol": -1.89, "RPBE": -1.79}, {"member": "the Ti vacancy", "r²SCAN": -1.48, "PBEsol": -1.5, "RPBE": -1.23}, {"member": "Cu in place of Ti, with one Ti vacancy", "r²SCAN": -1.59, "PBEsol": -1.35, "RPBE": -1.32}], "agreement": {"margin": 0.05, "all methods": {"on_each_member's_sign": {"agree": 6, "disagree": 0}, "on_each_pair's_order": {"agree": 12, "disagree": 1, "too_close_to_tell": 2}}, "PBEsol against r²SCAN": {"on_each_member's_sign": {"agree": 6, "disagree": 0}, "on_each_pair's_order": {"agree": 13, "disagree": 1, "too_close_to_tell": 1}, "mean_difference": 0.137, "mean_absolute_difference_as_percent_of_the_mean_size": 9.0, "mean_absolute_difference_in_changes_between_members_as_percent_of_their_mean_size": 38.1}, "RPBE against r²SCAN": {"on_each_member's_sign": {"agree": 6, "disagree": 0}, "on_each_pair's_order": {"agree": 13, "disagree": 0, "too_close_to_tell": 2}, "mean_difference": 0.352, "mean_absolute_difference_as_percent_of_the_mean_size": 22.2, "mean_absolute_difference_in_changes_between_members_as_percent_of_their_mean_size": 47.5}}}]}